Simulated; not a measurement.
{"material": "Pmc2₁ ScAlN₂(110) [wurtzite (10-10)] on Ia-3 Sc₂O₃(110)", "family": "junctions of semiconductors and insulators", "design": {"substrate": "Sc2O3", "film": "ScAlN2", "fit": 1}, "method": "One abrupt interface between two stoichiometric slabs in vacuum, at 0 K, with the film strained to the substrate. Indices are on the axes of each space group's standard setting. Each crystal was relaxed beforehand in r²SCAN+rVV10 in VASP. The learned potential PET-MAD ranked its faces and endings, and with D3 chose the arrangement, and but for magnetic metals and some other magnets set the film's thinning and inner displacements and each slab's far face, which DFT holds as they are. r²SCAN+rVV10 in our DFT code (PAW, 480 eV, dipole correction) relaxed up to 6 Å on each side of the interface, and the same atoms of each slab alone, for up to three pairs of endings. The values are those of the pair with the highest work of separation less the cost of its two cuts, which is the potential's less what the bare slabs gain in DFT. Band edges are those of the unstrained bulk crystals in HSE06, plus any spin–orbit shift from r²SCAN in VASP, lined up by the atoms' potentials in each slab's middle, and followed to the interface along any field there.", "check_against_measurements": {"summary": "The valence offsets were compared with published measurements on 103 pairs, whatever face was measured, and the conduction offsets on 40, many of them derived from measured gaps. They were 0.91 and 0.93 eV off (root mean square). Half of the valence offsets were within 0.38 eV, but 19 missed by over 1 eV, and the worst by 3.9 eV. Sorted afterwards, those with a face that is said to be made neutral by a partly filled plane, or with a warning of a field, did no better than predicting no change, and those with a gap of over 6 eV were about 1.2 eV off. The work and the dipole are unchecked. About a fifth of the library was added after this comparison: most of its magnets, ordered alloys and semimetals, every crystal of over 24 atoms, and those with Pr, Nd or a noble gas.", "properties": {"valence offset": {"bar": "missed, with a mean error in a change of 0.92 eV, against a bar of 0.35 and 1.76 for predicting no change", "least_change_taken_as_resolved": "0.95 eV"}, "conduction offset": {"bar": "missed, with a mean error in a change of 0.70 eV, against a bar of 0.35 and 1.42 for predicting no change", "least_change_taken_as_resolved": "0.95 eV"}}}, "warnings": ["Only those faces of Sc₂O₃ that have small cells were tried, so it may have one of lower energy.", "ScAlN₂ is a small ordered cell, which stands for a crystal whose mixed atoms are usually disordered. Its gap and band edges may differ from a random one's by a few tenths of an eV.", "Nothing tests how far the two crystals would react in time, or whether this interface could be grown. Other faces, endings or oxygen contents can give very different values."], "substrate": {"formula": "Sc2O3", "space_group": "Ia-3", "lattice_lengths_A": [9.841, 9.841, 9.841], "face": "(110)", "cells_in_the_ending": 1, "outer_planes_before_relaxing": "Sc₃O₃, ScO₃ at 0.4 Å, ScO₃ at 1.8 Å, Sc₃O₂ at 2.1 Å", "on_the_relaxed_bare_face": "each element's outermost atom lies at a depth of 0.0 Å for O and 0.1 Å for Sc", "hse06_gap_eV": 5.69, "r2scan_rvv10_gap_without_spin_orbit_coupling_eV": 4.42, "spin_orbit_coupling_included": false, "bare_ionisation_energy_eV": 6.5, "bare_electron_affinity_eV": 0.82}, "film": {"formula": "ScAlN2", "space_group": "Pmc2_1", "lattice_lengths_A": [3.322, 5.916, 4.934], "face": "(110)", "cells_in_the_ending": 1, "outer_planes_before_relaxing": "ScAlN₂, ScAlN₂ at 1.0 Å, ScAlN₂ at 3.0 Å", "on_the_relaxed_bare_face": "each element's outermost atom lies at a depth of 0.0 Å for Sc, 0.1 Å for N and 0.4 Å for Al", "note": "The lattice lengths are the unstrained crystal's, and the bare levels the strained film's.", "hse06_gap_eV": 4.21, "r2scan_rvv10_gap_without_spin_orbit_coupling_eV": 3.37, "spin_orbit_coupling_included": false, "bare_ionisation_energy_eV": 5.21, "bare_electron_affinity_eV": 1.0}, "fit": "2 cells of ScAlN₂(110) on 1 of Sc₂O₃(110), with [1-11] along [1-1-1], in 68.5 Å² and 232 atoms; the film is strained by +2.6% and −0.3% in the plane and −1.5% along its normal", "values": {"valence_offset_eV": 1.65, "conduction_offset_eV": 0.17, "work_of_separation_J_per_m2": 2.26, "shortest_distance_across_A": 1.86, "interface_dipole_eV": 0.36, "alignment": "staggered (type II), with the lower conduction edge in Sc₂O₃ and the higher valence edge in ScAlN₂"}, "standard_errors": {}, "definitions": {"valence_offset_eV": "The film's valence edge less the substrate's.", "conduction_offset_eV": "The film's conduction edge less the substrate's.", "work_of_separation_J_per_m2": "The energy to part the interface into two relaxed slabs, with the film still strained.", "shortest_distance_across_A": "The shortest distance between an atom of the substrate and one of the film.", "interface_dipole_eV": "How far joining raises the film's levels against the substrate's, from where a common vacuum level puts them."}, "search": ["the learned potential PET-MAD, with D3's dispersion, relaxed 64 placings of 2 pairs of endings, and has a work of separation of 2.38 J/m² for this one", "Sc₂O₃ ends, before relaxing and in one cell of its face, in Sc₃O₃, ScO₃ at 0.4 Å, ScO₃ at 1.8 Å, Sc₃O₂ at 2.1 Å", "ScAlN₂ ends, before relaxing and in one cell of its face, in ScAlN₂, ScAlN₂ at 1.0 Å, ScAlN₂ at 3.0 Å", "ScAlN₂'s indices are on its ordered cell's axes, and its (110) is the (10-10) face of its parent wurtzite"], "other_endings": ["in the same DFT with Sc₂O₃ ending in ScO₃, Sc₃O₂ at 0.4 Å, O at 0.6 Å, Sc₃O₃ at 2.0 Å, which ranks 0.16 J/m² behind: valence offset +1.55 eV, conduction offset +0.08 eV, dipole +0.11 eV and work of separation 2.10 J/m², with a bare ionisation energy of 6.65 eV for Sc₂O₃ and Al–O nearest across (its joined cell's furthest atom, of O, moved 0.53 Å)"], "bonding": "shortest distance across 1.86 Å (Al–O, the film's atom first); contacts within 1.17 times their covalent radii and 0.7 Å of both atoms' shortest: Al–O 2.9 per nm² at 1.86–1.94 Å, N–Sc 5.8 per nm² at 2.07–2.54 Å, Sc–O 4.4 per nm² at 2.13–2.37 Å, Sc–Sc 1.5 per nm² at 3.23 Å", "structure": {"cell_A": [[8.523, 0.0, 0.0], [-2.841, 8.035, 0.0], [0.0, 0.0, 53.76]], "symbols": "O Sc O O Sc Sc O Sc O O Sc O O O Sc Sc O O O Sc O Sc O O Sc Sc O Sc O O Sc O O O Sc Sc O O O Sc O Sc O O Sc Sc O Sc O O Sc O O O Sc Sc O O O Sc O Sc O O Sc Sc O Sc O O Sc O O O Sc Sc O O O Sc O Sc O O Sc Sc O Sc O O Sc O O O Sc Sc O O O Sc O Sc O O Sc Sc O Sc O O Sc O O O Sc Sc O O O Sc N Sc Al N N Al Sc N N Sc Al N N Al Sc N N Sc Al N N Al Sc N N Sc Al N N Al Sc N N Sc Al N N Al Sc N N Sc Al N N Al Sc N N Sc Al N N Al Sc N N Sc Al N N Al Sc N N Sc Al N N Al Sc N N Sc Al N N Al Sc N N Sc Al N N Al Sc N N Sc Al N N Al Sc N N Sc Al N N Al Sc N N Sc Al N N Al Sc N", "substrate_atoms": 120, "positions_from_the_learned_potential_A": [[5.07, 3.94, 7.25], [1.15, 2.23, 7.51], [7.68, 1.97, 7.33], [2.6, 6.44, 7.47], [1.4, 8.0, 7.69], [7.05, 4.0, 7.68], [3.16, 1.71, 7.49], [4.49, 5.79, 7.84], [-1.93, 6.01, 7.84], [0.7, 4.11, 7.82], [4.39, 2.84, 8.85], [0.42, 7.02, 9.08], [0.93, 1.19, 9.16], [5.23, 0.88, 9.14], [7.3, 1.27, 9.24], [1.64, 5.3, 9.16], [4.75, 7.26, 9.4], [6.46, 3.25, 9.44], [3.64, 4.73, 9.39], [-1.66, 7.12, 9.49], [0.83, 4.02, 10.65], [4.04, 0.14, 10.78], [3.5, 2.23, 10.72], [6.35, 5.68, 10.93], [1.42, 2.01, 11.02], [4.25, 6.02, 11.0], [2.17, 6.35, 11.04], [-1.21, 3.86, 11.24], [7.85, 1.78, 11.25], [-0.8, 8.02, 11.32], [1.62, 4.88, 12.47], [4.86, 7.31, 12.55], [4.86, 0.72, 12.56], [3.78, 4.79, 12.63], [4.06, 2.73, 12.72], [-1.62, 6.74, 12.72], [6.09, 3.15, 12.81], [1.9, 2.82, 12.87], [-0.41, 5.01, 12.88], [6.9, 1.15, 12.96], [-0.67, 7.93, 14.13], [4.06, 6.17, 14.21], [1.9, 5.99, 14.21], [-0.41, 2.16, 14.38], [-1.42, 4.02, 14.46], [4.26, 0.0, 14.46], [6.09, 5.88, 14.53], [1.62, 1.87, 14.7], [3.78, 2.05, 14.7], [6.35, 0.1, 14.78], [-1.22, 6.89, 15.95], [6.09, 3.02, 16.03], [3.78, 5.22, 16.04], [-0.41, 4.89, 16.1], [1.62, 5.31, 16.19], [7.31, 1.29, 16.19], [1.9, 3.25, 16.28], [0.82, 7.31, 16.35], [0.82, 0.73, 16.36], [4.06, 3.16, 16.44], [3.66, 8.03, 17.61], [6.9, 4.16, 17.69], [-2.17, 6.26, 17.69], [3.51, 1.68, 17.86], [4.26, 6.03, 17.93], [1.42, 2.01, 17.93], [-0.67, 2.34, 18.01], [1.62, 7.89, 18.18], [2.17, 5.8, 18.18], [4.86, 4.02, 18.26], [7.31, 0.86, 19.43], [2.02, 3.29, 19.51], [-0.82, 4.74, 19.52], [0.94, 0.77, 19.58], [-1.62, 6.74, 19.67], [4.06, 2.73, 19.67], [0.41, 7.17, 19.76], [4.74, 6.84, 19.83], [5.27, 1.0, 19.84], [1.22, 5.17, 19.92], [5.01, 3.92, 21.09], [1.22, 2.15, 21.17], [7.58, 1.97, 21.17], [2.43, 6.17, 21.34], [4.26, 0.0, 21.41], [-1.42, 4.02, 21.41], [3.25, 1.86, 21.49], [4.46, 5.88, 21.66], [-1.9, 6.07, 21.66], [0.67, 4.12, 21.74], [4.45, 2.87, 22.87], [0.4, 7.04, 23.01], [0.95, 1.18, 22.99], [5.27, 0.87, 23.07], [7.3, 1.27, 23.11], [1.64, 5.3, 23.15], [4.74, 7.27, 23.22], [6.5, 3.28, 23.28], [3.66, 4.75, 23.28], [-1.64, 7.18, 23.36], [0.87, 3.97, 24.55], [4.06, 0.12, 24.63], [3.49, 2.18, 24.59], [6.33, 5.78, 24.82], [1.41, 2.0, 24.91], [4.23, 6.02, 24.92], [2.16, 6.37, 24.98], [-1.16, 3.95, 25.02], [7.88, 1.64, 25.11], [2.05, 0.01, 25.28], [1.7, 4.83, 26.44], [4.58, 7.07, 26.8], [4.72, 0.72, 26.57], [3.74, 4.58, 26.17], [4.25, 2.76, 26.42], [-1.46, 6.76, 26.58], [6.2, 3.14, 26.42], [1.71, 2.74, 26.88], [-0.48, 5.04, 26.66], [6.88, 1.06, 26.76], [-0.67, 4.19, 46.34], [0.52, 5.78, 46.51], [3.35, 3.6, 46.09], [2.43, 2.11, 46.44], [-0.61, 7.27, 45.63], [3.38, 0.76, 45.6], [0.66, 2.74, 45.62], [2.24, 4.98, 45.53], [6.39, 5.09, 43.63], [-0.81, 6.8, 43.6], [2.01, 4.66, 43.6], [1.02, 3.06, 43.59], [3.64, 4.22, 42.8], [4.81, 5.72, 42.73], [-0.73, 3.73, 42.73], [0.89, 5.94, 42.69], [2.16, 2.03, 40.83], [3.45, 3.77, 40.81], [0.64, 5.64, 40.79], [-0.38, 4.04, 40.73], [2.26, 5.21, 39.94], [3.42, 6.69, 39.88], [6.4, 4.7, 39.86], [-0.5, 6.91, 39.84], [0.8, 2.99, 37.97], [2.09, 4.73, 37.95], [-0.73, 6.6, 37.94], [-1.74, 5.0, 37.88], [0.9, 6.17, 37.09], [2.06, 7.65, 37.03], [2.19, 1.64, 37.01], [3.82, 3.85, 36.99], [-0.56, 3.95, 35.12], [0.73, 5.69, 35.1], [3.59, 3.55, 35.08], [2.58, 1.95, 35.02], [-0.47, 7.13, 34.24], [3.54, 0.58, 34.17], [0.83, 2.61, 34.16], [2.46, 4.82, 34.14], [6.58, 4.94, 32.27], [-0.66, 6.69, 32.24], [2.21, 4.53, 32.25], [1.2, 2.94, 32.19], [3.81, 4.12, 31.4], [5.02, 5.56, 31.3], [-0.53, 3.64, 31.3], [1.05, 5.78, 31.28], [2.34, 1.92, 29.51], [3.52, 3.73, 29.43], [0.72, 5.61, 29.34], [-0.21, 3.94, 29.28], [2.31, 5.24, 28.42], [3.72, 6.49, 28.42], [6.54, 4.24, 28.28], [-0.37, 7.03, 28.54], [5.01, 0.17, 46.34], [6.21, 1.76, 46.51], [-2.34, 7.62, 46.09], [5.27, 6.13, 46.44], [5.08, 3.25, 45.63], [6.22, 4.78, 45.6], [3.51, 6.76, 45.62], [7.92, 0.97, 45.53], [3.55, 1.07, 43.63], [4.87, 2.78, 43.6], [7.69, 0.64, 43.6], [3.87, 7.08, 43.59], [0.8, 0.2, 42.8], [1.97, 1.7, 42.73], [2.11, 7.74, 42.73], [6.58, 1.92, 42.69], [5.01, 6.04, 40.83], [-2.23, 7.79, 40.81], [6.32, 1.62, 40.79], [5.3, 0.02, 40.73], [7.94, 1.19, 39.94], [0.58, 2.67, 39.88], [3.56, 0.68, 39.86], [5.18, 2.89, 39.84], [3.64, 7.01, 37.97], [7.77, 0.71, 37.95], [4.96, 2.59, 37.94], [3.94, 0.99, 37.88], [6.58, 2.15, 37.09], [-0.78, 3.64, 37.03], [5.04, 5.66, 37.01], [-1.86, 7.87, 36.99], [2.28, 7.97, 35.12], [6.41, 1.68, 35.1], [-2.09, 7.57, 35.08], [5.42, 5.97, 35.02], [5.22, 3.12, 34.24], [6.38, 4.6, 34.17], [3.67, 6.62, 34.16], [8.14, 0.8, 34.14], [3.75, 0.89, 32.26], [5.03, 2.67, 32.23], [7.9, 0.51, 32.27], [4.05, 6.94, 32.16], [0.97, 0.08, 31.39], [2.15, 1.56, 31.35], [2.29, 7.55, 31.3], [6.8, 1.81, 31.39], [5.25, 5.8, 29.35], [-2.11, 7.73, 29.42], [6.51, 1.5, 29.56], [2.78, 7.9, 29.31], [8.05, 1.24, 28.46], [0.86, 2.55, 28.51], [3.85, 0.61, 28.5], [5.18, 2.65, 28.77]], "relaxed_positions_A": [[5.07, 3.94, 7.25], [1.15, 2.23, 7.51], [7.68, 1.97, 7.33], [2.6, 6.44, 7.47], [1.4, 8.0, 7.69], [7.05, 4.0, 7.68], [3.16, 1.71, 7.49], [4.49, 5.79, 7.84], [-1.93, 6.01, 7.84], [0.7, 4.11, 7.82], [4.39, 2.84, 8.85], [0.42, 7.02, 9.08], [0.93, 1.19, 9.16], [5.23, 0.88, 9.14], [7.3, 1.27, 9.24], [1.64, 5.3, 9.16], [4.75, 7.26, 9.4], [6.46, 3.25, 9.44], [3.64, 4.73, 9.39], [-1.66, 7.12, 9.49], [0.83, 4.02, 10.65], [4.04, 0.14, 10.78], [3.5, 2.23, 10.72], [6.35, 5.68, 10.93], [1.42, 2.01, 11.02], [4.25, 6.02, 11.0], [2.17, 6.35, 11.04], [-1.21, 3.86, 11.24], [7.85, 1.78, 11.25], [-0.8, 8.02, 11.32], [1.62, 4.88, 12.47], [4.86, 7.31, 12.55], [4.86, 0.72, 12.56], [3.78, 4.79, 12.63], [4.06, 2.73, 12.72], [-1.62, 6.74, 12.72], [6.09, 3.15, 12.81], [1.9, 2.82, 12.87], [-0.41, 5.01, 12.88], [6.9, 1.15, 12.96], [-0.67, 7.93, 14.13], [4.06, 6.17, 14.21], [1.9, 5.99, 14.21], [-0.41, 2.16, 14.38], [-1.42, 4.02, 14.46], [4.26, 0.0, 14.46], [6.09, 5.88, 14.53], [1.62, 1.87, 14.7], [3.78, 2.05, 14.7], [6.35, 0.1, 14.78], [-1.22, 6.89, 15.95], [6.09, 3.02, 16.03], [3.78, 5.22, 16.04], [-0.41, 4.89, 16.1], [1.62, 5.31, 16.19], [7.31, 1.29, 16.19], [1.9, 3.25, 16.28], [0.82, 7.31, 16.35], [0.82, 0.73, 16.36], [4.06, 3.16, 16.44], [3.66, 8.03, 17.61], [6.9, 4.16, 17.69], [-2.17, 6.26, 17.69], [3.51, 1.68, 17.86], [4.26, 6.03, 17.93], [1.42, 2.01, 17.93], [-0.67, 2.34, 18.01], [1.62, 7.89, 18.18], [2.17, 5.8, 18.18], [4.86, 4.02, 18.26], [7.31, 0.86, 19.43], [2.02, 3.29, 19.51], [-0.82, 4.74, 19.52], [0.94, 0.77, 19.58], [-1.62, 6.74, 19.67], [4.06, 2.73, 19.67], [0.41, 7.17, 19.76], [4.74, 6.84, 19.83], [5.27, 1.0, 19.84], [1.22, 5.17, 19.92], [5.01, 3.92, 21.09], [1.22, 2.15, 21.17], [7.58, 1.97, 21.17], [2.43, 6.17, 21.34], [4.26, 0.0, 21.41], [-1.42, 4.02, 21.41], [3.25, 1.86, 21.49], [4.46, 5.88, 21.66], [-1.9, 6.07, 21.66], [0.67, 4.12, 21.74], [4.46, 2.87, 22.89], [0.4, 7.04, 23.0], [0.95, 1.19, 22.99], [5.27, 0.86, 23.07], [7.31, 1.27, 23.13], [1.64, 5.3, 23.16], [4.74, 7.27, 23.22], [6.51, 3.29, 23.28], [3.66, 4.75, 23.28], [-1.64, 7.19, 23.37], [0.87, 3.96, 24.54], [4.06, 0.12, 24.64], [3.49, 2.19, 24.6], [6.33, 5.78, 24.82], [1.41, 2.01, 24.92], [4.23, 6.02, 24.92], [2.16, 6.38, 24.97], [-1.16, 3.94, 25.04], [7.88, 1.64, 25.12], [2.04, 0.0, 25.27], [1.7, 4.84, 26.45], [4.59, 7.07, 26.8], [4.72, 0.73, 26.57], [3.73, 4.59, 26.17], [4.23, 2.77, 26.44], [-1.47, 6.75, 26.58], [6.19, 3.14, 26.43], [1.72, 2.73, 26.89], [-0.47, 5.05, 26.66], [6.87, 1.06, 26.77], [-0.67, 4.19, 46.34], [0.52, 5.78, 46.51], [3.35, 3.6, 46.09], [2.43, 2.11, 46.44], [-0.61, 7.27, 45.64], [3.38, 0.76, 45.6], [0.66, 2.74, 45.63], [2.24, 4.98, 45.53], [6.39, 5.09, 43.64], [-0.81, 6.8, 43.61], [2.01, 4.66, 43.61], [1.02, 3.06, 43.6], [3.64, 4.22, 42.81], [4.81, 5.72, 42.73], [-0.73, 3.72, 42.73], [0.89, 5.94, 42.69], [2.16, 2.02, 40.83], [3.45, 3.77, 40.81], [0.64, 5.64, 40.79], [-0.38, 4.04, 40.74], [2.26, 5.21, 39.95], [3.42, 6.69, 39.88], [6.4, 4.7, 39.87], [-0.5, 6.91, 39.85], [0.8, 2.99, 37.98], [2.09, 4.73, 37.96], [-0.73, 6.6, 37.94], [-1.74, 5.0, 37.88], [0.89, 6.17, 37.09], [2.06, 7.65, 37.03], [2.19, 1.64, 37.02], [3.82, 3.85, 37.0], [-0.56, 3.95, 35.12], [0.73, 5.69, 35.11], [3.59, 3.55, 35.09], [2.58, 1.95, 35.03], [-0.47, 7.13, 34.24], [3.54, 0.58, 34.18], [0.83, 2.61, 34.16], [2.45, 4.82, 34.14], [6.58, 4.94, 32.27], [-0.66, 6.69, 32.25], [2.2, 4.53, 32.26], [1.2, 2.94, 32.19], [3.8, 4.12, 31.4], [5.02, 5.56, 31.3], [-0.53, 3.64, 31.31], [1.05, 5.8, 31.29], [2.34, 1.92, 29.51], [3.51, 3.72, 29.44], [0.72, 5.61, 29.34], [-0.21, 3.94, 29.28], [2.31, 5.24, 28.42], [3.72, 6.49, 28.43], [6.53, 4.24, 28.29], [-0.37, 7.03, 28.54], [5.01, 0.17, 46.34], [6.21, 1.76, 46.51], [-2.34, 7.61, 46.09], [5.27, 6.13, 46.44], [5.08, 3.25, 45.64], [6.22, 4.77, 45.6], [3.5, 6.76, 45.63], [7.92, 0.97, 45.53], [3.55, 1.07, 43.64], [4.87, 2.78, 43.61], [7.69, 0.64, 43.61], [3.87, 7.08, 43.6], [0.8, 0.2, 42.81], [1.97, 1.7, 42.73], [2.11, 7.74, 42.73], [6.58, 1.92, 42.69], [5.01, 6.04, 40.83], [-2.23, 7.79, 40.81], [6.32, 1.62, 40.79], [5.3, 0.02, 40.74], [7.94, 1.19, 39.95], [0.58, 2.67, 39.88], [3.56, 0.68, 39.87], [5.18, 2.89, 39.85], [3.64, 7.01, 37.98], [7.77, 0.71, 37.96], [4.96, 2.58, 37.94], [3.94, 0.98, 37.88], [6.58, 2.15, 37.09], [-0.78, 3.63, 37.03], [5.04, 5.66, 37.02], [-1.86, 7.87, 37.0], [2.28, 7.97, 35.12], [6.41, 1.68, 35.11], [-2.09, 7.57, 35.09], [5.42, 5.97, 35.03], [5.21, 3.11, 34.24], [6.38, 4.6, 34.18], [3.67, 6.62, 34.16], [8.14, 0.8, 34.14], [3.75, 0.9, 32.26], [5.02, 2.67, 32.23], [7.89, 0.5, 32.28], [4.05, 6.93, 32.17], [0.96, 0.08, 31.4], [2.15, 1.56, 31.36], [2.29, 7.55, 31.3], [6.81, 1.81, 31.4], [5.25, 5.81, 29.35], [-2.12, 7.75, 29.42], [6.51, 1.51, 29.58], [2.78, 7.9, 29.31], [8.04, 1.25, 28.47], [0.86, 2.55, 28.52], [3.84, 0.61, 28.5], [5.18, 2.66, 28.79]], "largest_force_eV_per_A": 0.012}, "run_times": ["structure search with the learned potential PET-MAD and D3 (232 atoms): 686 s on 16 vCPUs (AMD EPYC).", "r²SCAN+rVV10 potentials and edges of a bulk crystal in our DFT code, 2 runs (8 to 40 atoms): 4 to 10 s each on 16 vCPUs (AMD EPYC, Intel Xeon).", "HSE06 band edges of a bulk crystal in our DFT code (40 atoms): 41 s on 60 vCPUs (AMD EPYC).", "HSE06 band edges of a bulk crystal in our DFT code (8 atoms): 5 s on 16 vCPUs (AMD EPYC).", "r²SCAN+rVV10 relaxation of a slab in our DFT code, 5 runs (112 to 232 atoms): 56 to 458 s each on 16 vCPUs (AMD EPYC).", "r²SCAN+rVV10 single point of a slab in our DFT code, 2 runs (232 atoms): 185 to 311 s each on 60 vCPUs (Intel Xeon).", "r²SCAN+rVV10 single point of a slab in our DFT code, 3 runs (112 to 120 atoms): 62 to 125 s each on 16 vCPUs (AMD EPYC)."]}